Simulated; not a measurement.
{"formula": "SrLa2B18", "space_group": "P4/mmm", "property": "plasma frequency and Fermi velocity", "method": {"name": "r²SCAN", "program": "The DFT code and BoltzTraP2 26.3.1", "known_error": "In our tests on 28 metals, its plasma frequencies missed the measured ones by 13% in the median and were mostly too high, most of all in the magnets Fe and FeSn, at 1.7 and 2.6 times the measured."}, "notes": ["BoltzTraP2 interpolated the bands from 612 irreducible k-points. The sums over the Fermi surface are at 300 K, without spin–orbit coupling. The plasma frequency is Drude's, unscreened. All electrons are taken to have one mean free path λ, which isn't calculated. Correlations that make electrons heavier are left out."], "structure": {"cell": {"a": 4.161, "c": 12.492}, "sites": [["Sr", "1a", 0, 0, 0], ["La", "2g", 0, 0, 0.3351], ["B", "2h", 0.5, 0.5, 0.0676], ["B", "2h", 0.5, 0.5, 0.2668], ["B", "2h", 0.5, 0.5, 0.4002], ["B", "4o", 0.2003, 0.5, 0.5], ["B", "8t", 0.2014, 0.5, 0.1674]], "relaxed_in": "r²SCAN", "starting_structure": "a guess, made by putting other elements into another crystal's structure, and relaxing or resizing it with learned potentials"}, "values": {"plasma_frequency_eV": 4.43, "rms_fermi_velocity_1e5_m_per_s": 9.16, "resistivity_times_mean_free_path_1e-16_ohm_m2": 23.1, "lowest_plasma_frequency_eV": 3.6, "highest_plasma_frequency_eV": 4.8, "resistivity_times_mean_free_path_along_best_axis_1e-16_ohm_m2": 19.9, "resistivity_times_mean_free_path_along_worst_axis_1e-16_ohm_m2": 34.4}, "ground_state": {"method": "r²SCAN", "program": "dft", "energy_above_hull_meV_per_atom": 0, "magnetic_order": "none"}, "notes_on_the_results": {"notes": ["The plasma frequency is 4.80 eV in the ab plane and 3.60 along c, with a root mean square of 4.43. On their own k-mesh, these sums have 0.092 states per eV and atom at the Fermi level.", "The resistivity times λ is 19.9 × 10⁻¹⁶ Ω m² in the ab plane and 34.4 along c, with a harmonic mean of 23.1."]}, "run_times": {"this_property": ["r²SCAN single point with band energies, 7 runs (21 atoms, 196 k-points): from 7 s (bands at 105 k-points) to 19 s (bands at 612 k-points) on 16 vCPUs (AMD EPYC), summing to 90 s.", "BoltzTraP2, band interpolation and Boltzmann transport, 4 runs (21 atoms, 4 bands): from 6 s (45 irreducible k-points) to 10 s (612 irreducible k-points) on 4 vCPUs (AMD EPYC), summing to 29 s.", "Together these used 26 vCPU-minutes."]}}